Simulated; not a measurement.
{"title": "I dissolved in ZrSi₂, between its sites and at its vacancies", "series": ["I in silicides, at vacancies", "I in silicides, between the sites", "Light impurities in ZrSi₂, at Si vacancies", "Light impurities in ZrSi₂, at Zr vacancies", "Light impurities in ZrSi₂, between the sites"], "method": "Plane-wave PAW DFT in VASP 6.6.1, in a neutral periodic cell of the ideal crystal, of fixed size, with no spin–orbit coupling. The supercells have no spin, though PBEsol tested the guest's main structures for a moment. The learned potentials PET-MAD-S 1.6 and PET-OMat-S 1.0 proposed structures and shaped the optimiser's steps, and give none of the values. r²SCAN relaxed them with quicker settings: a coarse 2×2×2 k-mesh, a smearing of 0.2 eV, a cutoff of 400 eV, and softer PAW datasets, some with fewer semicore shells. Those also gave the guest's force constants, by central differences with the host held still. Its final energies are single points at 500 eV, with the recommended or harder datasets, on a 4×4×4 mesh in the coarse mesh's density (Harris's energy), extrapolated from a smearing of 0.1 eV to none. For those each structure was given any symmetry that it had within 0.1 Å, and stretched to those datasets' lattice, which was relaxed at 800 eV. r²SCAN+rVV10, PBEsol and RPBE gave single points at those structures on the coarse mesh, stretched to each one's own lattice (for r²SCAN+rVV10 only to first order, by the pressure), and take r²SCAN's correction for the mesh and its force constants. Each relaxed its own gases and elements.", "search": "Each potential relaxed the guest from starts all over the crystal and within 2.8 Å of each vacancy, and shook the lowest forms. Forms with a neighbour of another element in the vacancy, and the guest at that neighbour's site, were also sought. r²SCAN screened the unlike low ones by single points, and relaxed the likeliest. A lower form can be missed, and the guest meets no other defect or guest. Twenty random cases were searched again, harder and from another seed but with the same potentials. They gave no lower interstitial, and one trap that was 0.04 eV lower. ", "definitions": "A solution energy is that of putting one guest atom in the crystal, in the lowest form found, and is positive where that costs energy. It's static unless it has the zero-point energies, of the guest and the gas alone. At a vacancy the guest may take the empty site or lie beside it, and the removed atom joins its own pure element (diamond-cubic Si; hexagonal close-packed Zr), so those energies are lower in a crystal that is poor in that element, and the sites are not for one equilibrium. A binding energy is that gained when an interstitial guest meets a vacancy that is already there. A solubility is the guests per host atom in equilibrium with 1 bar of each named gas, for an ideal gas and guests that don't meet. Above about −2 it only says how far the guest's activity must fall for the solution to be dilute, and any compound that the guest forms with the host would cap it. Values at a temperature count the guest's own harmonic vibrations and its equivalent places, but not the host's vibrations, expansion, melting or changes of phase, which can be worth a decade or two. A relaxation volume is the defect's swelling of the crystal at a fixed shape: the rise in the cell's pressure times its volume, over the bulk modulus for an even scaling of the perfect crystal. A free crystal's can differ much where the crystal is anisotropic or its atoms shift under pressure, and a small one even in sign. The strain energy is roughly what the even swelling would release, and hasn't been taken off.", "known_errors": "We found no sound measurement for this sort of guest and host, so these values are unchecked. In tests, a still finer mesh moved solution and binding energies by up to 0.07 eV (6%) in eight cases, harder datasets at 600 eV by up to 0.04 eV (1%) in six, and a self-consistent density moved five solution energies by up to 0.03 eV (1%). Seventeen metals' vacancies were within 3% of a second program's. The fine mesh's own correction can be 0.6 eV (20 to 60%), so the other methods, which borrow it, aren't wholly independent. The cell's size wasn't tested. Relaxation volumes come from the coarse mesh, and were up to 12% off for five interstitials, and probably about 20% for copper's vacancy, though one doubtful test gave 50%.", "doubts": ["Some of these results are doubtful; see the notes after them."], "host": {"name": "ZrSi₂", "structure": "ZrSi₂ type (C49)", "space_group": "Cmcm (63)", "r²SCAN lattice constants, Å": [3.688, 14.867, 3.666], "r²SCAN bulk modulus, under a uniform stretch with no relaxation, GPa": 136, "supercell": "120 sites, about 14 Å or more from their images", "formation energy, eV per atom": {"r²SCAN": -0.66, "r²SCAN+rVV10": -0.68, "PBEsol": -0.76, "RPBE": -0.63}, "r²SCAN mean Bader charges, e": {"Zr": 1.41, "Si": -0.71}}, "forms": {"as an interstitial": {"solution energy, eV": {"from I₂ gas": {"static": {"r²SCAN": 6.13, "r²SCAN+rVV10": 5.94, "PBEsol": 5.8, "RPBE": 6.22}, "with zero-point energies": {"r²SCAN": 6.15, "r²SCAN+rVV10": 5.96, "PBEsol": 5.82, "RPBE": 6.24}}, "from HI, leaving H₂": {"static": {"r²SCAN": 6.21, "r²SCAN+rVV10": 6.01, "PBEsol": 5.88, "RPBE": 6.26}, "with zero-point energies": {"r²SCAN": 6.22, "r²SCAN+rVV10": 6.03, "PBEsol": 5.9, "RPBE": 6.28}}}, "agreement": "r²SCAN, r²SCAN+rVV10, PBEsol and RPBE put the static solution energy from I₂ gas from 5.80 to 6.22 eV, a spread of 7% of r²SCAN's value.", "log₁₀ of the solubility in this form": {"under I₂": {"100 °C": {"r²SCAN": -87.9, "r²SCAN+rVV10": -85.4, "PBEsol": -83.4, "RPBE": -89.1}, "400 °C": {"r²SCAN": -50.8, "r²SCAN+rVV10": -49.4, "PBEsol": -48.3, "RPBE": -51.5}, "800 °C": {"r²SCAN": -33.5, "r²SCAN+rVV10": -32.6, "PBEsol": -31.9, "RPBE": -33.9}}, "under HI and H₂": {"100 °C": {"r²SCAN": -89.6, "r²SCAN+rVV10": -87.0, "PBEsol": -85.2, "RPBE": -90.3}, "400 °C": {"r²SCAN": -51.9, "r²SCAN+rVV10": -50.5, "PBEsol": -49.5, "RPBE": -52.3}, "800 °C": {"r²SCAN": -34.3, "r²SCAN+rVV10": -33.4, "PBEsol": -32.8, "RPBE": -34.6}}}, "r²SCAN's lowest form": {"form": "The guest is on a site of Si, 0.08 Å from its centre. An atom of Si (4.0 Å from the guest) lies off the sites, or shares one.", "guest's nearest atoms' distances, Å": {"Si": [2.88, 2.88, 2.91, 2.95, 3.44, 3.47, 3.5, 3.52, 3.63, 3.73], "Zr": [2.88, 2.9, 2.9, 2.91]}, "guest's Bader charge, e": -0.56, "guest's Bader volume, Å³": 24.7, "quanta of the guest's vibrations, meV": [17, 18, 18], "relaxation volume, Å³": 31.6, "strain energy of the fixed cell, eV": 0.21, "atoms around the guest (x y z from it, Å)": "Si -2.16 -0.02 1.90; Zr -0.07 2.19 1.87; Si 1.98 0.01 -2.09; Zr 1.90 -2.19 -0.11; Zr -0.04 2.14 -1.95; Zr -1.97 -2.14 -0.07; Si -2.06 0.01 -2.06; Si 2.41 -0.27 1.69; Si -0.03 -2.95 1.77; Si 1.79 2.98 -0.05; Si -1.87 2.96 -0.06"}, "other low forms": [{"static energy over that form, eV": {"r²SCAN": 0.12, "r²SCAN+rVV10": 0.12, "PBEsol": 0.1, "RPBE": 0.11}, "in r²SCAN": {"form": "The guest is on a site of Si, 0.05 Å from its centre. An atom of Si (4.1 Å from the guest) lies off the sites, or shares one.", "guest's nearest atoms' distances, Å": {"Si": [2.87, 2.88, 2.89, 2.9, 3.45, 3.47, 3.49, 3.54, 3.69, 3.72, 3.73], "Zr": [2.89, 2.9, 2.9, 2.9]}, "guest's Bader charge, e": -0.56, "guest's Bader volume, Å³": 24.6, "quanta of the guest's vibrations, meV": [17, 18, 18], "relaxation volume, Å³": 31.4, "strain energy of the fixed cell, eV": 0.21, "atoms around the guest (x y z from it, Å)": "Si -2.09 0.02 1.97; Si 1.95 0.05 -2.11; Si -2.06 0.01 -2.03; Zr -1.96 -2.13 -0.03; Zr -0.04 2.16 -1.93; Zr 1.94 -2.16 -0.05; Zr -0.07 2.21 1.89; Si 1.71 0.26 2.33; Si -0.03 -2.95 1.80; Si -0.03 -2.93 -1.86; Si 1.80 2.99 -0.03"}}]}, "at the Si vacancy": {"site": "Si has 2 kinds of site, and its lowest vacancy found is on the Wyckoff site 4c alone, and on another site 4c with the guest, so the binding energy includes that move.", "lone vacancy's formation energy, eV": {"r²SCAN": 0.84, "r²SCAN+rVV10": 0.94, "PBEsol": 1.29, "RPBE": 0.91}, "solution energy, with the making of the vacancy, eV": {"from I₂ gas": {"static": {"r²SCAN": 2.98, "r²SCAN+rVV10": 2.79, "PBEsol": 2.8, "RPBE": 3.25}, "with zero-point energies": {"r²SCAN": 3.0, "r²SCAN+rVV10": 2.82, "PBEsol": 2.82, "RPBE": 3.27}}, "from HI, leaving H₂": {"static": {"r²SCAN": 3.06, "r²SCAN+rVV10": 2.86, "PBEsol": 2.89, "RPBE": 3.29}, "with zero-point energies": {"r²SCAN": 3.08, "r²SCAN+rVV10": 2.88, "PBEsol": 2.9, "RPBE": 3.31}}}, "binding energy, eV": {"static": {"r²SCAN": 3.99, "r²SCAN+rVV10": 4.09, "PBEsol": 4.28, "RPBE": 3.88}, "with zero-point energies": {"r²SCAN": 3.99, "r²SCAN+rVV10": 4.09, "PBEsol": 4.28, "RPBE": 3.88}}, "agreement": "r²SCAN, r²SCAN+rVV10, PBEsol and RPBE put the static binding energy from 3.88 to 4.28 eV, a spread of 10% of r²SCAN's value.", "log₁₀ of the vacancies per host atom that would trap half of the guests": {"100 °C": {"r²SCAN": -53.7, "r²SCAN+rVV10": -55.1, "PBEsol": -57.6, "RPBE": -52.2}, "400 °C": {"r²SCAN": -29.7, "r²SCAN+rVV10": -30.4, "PBEsol": -31.8, "RPBE": -28.8}, "800 °C": {"r²SCAN": -18.5, "r²SCAN+rVV10": -18.9, "PBEsol": -19.8, "RPBE": -17.9}}, "in r²SCAN": {"form": "The guest is on a site of Si, 0.01 Å from its centre.", "guest's nearest atoms' distances, Å": {"Si": [2.85, 2.85, 2.85, 2.85, 3.48, 3.48, 3.5, 3.5, 3.67, 3.67, 3.69, 3.69], "Zr": [2.88, 2.88, 2.88, 2.88]}, "guest's Bader charge, e": -0.57, "guest's Bader volume, Å³": 24.2, "quanta of the guest's vibrations, meV": [19, 19, 19], "relaxation volume, Å³": 15.9, "strain energy of the fixed cell, eV": 0.05, "atoms around the guest (x y z from it, Å)": "Si -2.03 -0.01 -2.01; Si -2.03 -0.01 2.01; Si 2.03 -0.01 -2.01; Si 2.03 -0.01 2.01; Zr 0.00 -2.16 -1.90; Zr 0.00 -2.16 1.90; Zr 1.92 2.15 0.00; Zr -1.92 2.15 0.00; Si 0.00 2.96 1.83; Si 0.00 2.96 -1.83; Si 1.83 -2.98 0.00; Si -1.83 -2.98 0.00"}}, "at the Zr vacancy": {"lone vacancy's formation energy, eV": {"r²SCAN": 3.66, "r²SCAN+rVV10": 3.74, "PBEsol": 3.68, "RPBE": 3.37}, "solution energy, with the making of the vacancy, eV": {"from I₂ gas": {"static": {"r²SCAN": 6.98, "r²SCAN+rVV10": 6.81, "PBEsol": 6.54, "RPBE": 6.79}, "with zero-point energies": {"r²SCAN": 7.0, "r²SCAN+rVV10": 6.83, "PBEsol": 6.56, "RPBE": 6.81}}, "from HI, leaving H₂": {"static": {"r²SCAN": 7.05, "r²SCAN+rVV10": 6.88, "PBEsol": 6.63, "RPBE": 6.83}, "with zero-point energies": {"r²SCAN": 7.07, "r²SCAN+rVV10": 6.89, "PBEsol": 6.64, "RPBE": 6.85}}}, "binding energy, eV": {"static": {"r²SCAN": 2.81, "r²SCAN+rVV10": 2.87, "PBEsol": 2.94, "RPBE": 2.8}, "with zero-point energies": {"r²SCAN": 2.81, "r²SCAN+rVV10": 2.87, "PBEsol": 2.94, "RPBE": 2.8}}, "agreement": "r²SCAN, r²SCAN+rVV10, PBEsol and RPBE put the static binding energy from 2.80 to 2.94 eV, a spread of 5% of r²SCAN's value.", "log₁₀ of the vacancies per host atom that would trap half of the guests": {"100 °C": {"r²SCAN": -38.1, "r²SCAN+rVV10": -39.0, "PBEsol": -39.9, "RPBE": -38.0}, "400 °C": {"r²SCAN": -21.2, "r²SCAN+rVV10": -21.7, "PBEsol": -22.2, "RPBE": -21.1}, "800 °C": {"r²SCAN": -13.3, "r²SCAN+rVV10": -13.6, "PBEsol": -13.9, "RPBE": -13.2}}, "in r²SCAN": {"form": "The guest is on a site of Si, 0.05 Å from its centre. Site with no atom of its own within 0.7 Å: Zr (2.8 Å from the guest). An atom of Si (3.1 Å from the guest) lies off the sites, or shares one.", "guest's nearest atoms' distances, Å": {"Si": [2.83, 2.83, 2.85, 2.85, 3.05, 3.41, 3.41, 3.5, 3.54], "Zr": [2.87, 2.9, 2.9]}, "guest's Bader charge, e": -0.49, "guest's Bader volume, Å³": 24.4, "quanta of the guest's vibrations, meV": [16, 17, 19], "relaxation volume, Å³": 17.9, "strain energy of the fixed cell, eV": 0.07, "atoms around the guest (x y z from it, Å)": "Si -2.04 -0.03 1.97; Si 2.04 -0.03 1.97; Si -2.00 -0.02 -2.04; Si 2.00 -0.02 -2.04; Zr 0.00 2.12 -1.94; Zr 1.90 -2.19 -0.05; Zr -1.90 -2.19 -0.05; Si 0.00 1.75 2.50; Si 1.74 2.94 0.02; Si -1.74 2.94 0.02; Si 0.00 -3.01 1.79"}}}, "notes_on_the_results": {"doubts": ["In the lowest interstitial at least one of the host's atoms has left its own site, which may take a high barrier. The values assume that such an atom stays near, though it may go off altogether and leave the guest with a vacancy."]}, "run_times": ["a perfect crystal, relaxed in r²SCAN in VASP, 4 runs (2 to 6 atoms): 74 to 1,151 s each on 32 vCPUs (AMD EPYC, Intel Xeon).", "a perfect crystal, relaxed in PBEsol in VASP, 3 runs (2 to 6 atoms): 35 to 1,003 s each on 32 vCPUs (AMD EPYC).", "a perfect crystal, relaxed in RPBE in VASP, 3 runs (2 to 6 atoms): 33 to 723 s each on 32 vCPUs (AMD EPYC, Intel Xeon).", "a perfect crystal, relaxed in r²SCAN+rVV10 in VASP, 3 runs (2 to 6 atoms): 77 to 1,486 s each on 32 vCPUs (AMD EPYC).", "a reference gas, relaxed in r²SCAN in VASP, with its vibrations, 3 runs (2 atoms): 191 to 381 s each on 16 vCPUs (AMD EPYC, Intel Xeon).", "a reference gas, relaxed in PBEsol in VASP, with its vibrations, 3 runs (2 atoms): 65 to 195 s each on 16 vCPUs (AMD EPYC).", "a reference gas, relaxed in RPBE in VASP, with its vibrations, 3 runs (2 atoms): 65 to 102 s each on 16 vCPUs (AMD EPYC).", "a reference gas, relaxed in r²SCAN+rVV10 in VASP, with its vibrations, 3 runs (2 atoms): 435 to 550 s each on 16 vCPUs (AMD EPYC, Intel Xeon).", "single points in r²SCAN and r²SCAN+rVV10 in VASP, with Bader charges by critic2, and r²SCAN's levels on the fine mesh, 13 runs (119 to 121 atoms): 3,557 to 8,833 s each on 32 vCPUs (AMD EPYC, Intel Xeon).", "a PBEsol single point in VASP, on the coarse mesh, 13 runs (119 to 121 atoms): 586 to 2,256 s each on 16 vCPUs (AMD EPYC, Intel Xeon).", "a RPBE single point in VASP, on the coarse mesh, 13 runs (119 to 121 atoms): 652 to 1,223 s each on 16 vCPUs (AMD EPYC, Intel Xeon).", "a search for forms and paths with the learned potential PET-MAD-S 1.6, which only proposes structures (121 atoms): 2,012 s on 8 vCPUs (AMD EPYC).", "a search for forms and paths with the learned potential PET-OMat-S 1.0, which only proposes structures (121 atoms): 909 s on 8 vCPUs (Intel Xeon).", "the choice of the next runs, with any further paths from the learned potential PET-MAD-S 1.6, 10 runs: 2 to 37 s each on 4 vCPUs (AMD EPYC, Intel Xeon).", "a r²SCAN single point in VASP, to screen a proposed structure, 73 runs (119 to 121 atoms): 588 to 2,192 s each on 16 vCPUs (AMD EPYC, Intel Xeon).", "a r²SCAN relaxation in VASP, with the guest's force constants, 7 runs (120 to 121 atoms): 2,285 to 5,332 s each on 32 vCPUs (AMD EPYC, Intel Xeon).", "a r²SCAN search for a saddle in VASP, with the guest's force constants and a descent to its ends, 10 runs (121 atoms): 5,012 to 20,752 s each on 32 vCPUs (AMD EPYC, Intel Xeon).", "PBEsol single points in VASP, with and without spin, 4 runs (120 to 121 atoms): 1,855 to 2,507 s each on 16 vCPUs (AMD EPYC, Intel Xeon).", "a search for single sites' forms with the learned potential PET-MAD-S 1.6, which only proposes structures, 2 runs (119 atoms): 429 to 802 s each on 4 vCPUs (AMD EPYC).", "a search for single sites' forms with the learned potential PET-OMat-S 1.0, which only proposes structures, 2 runs (119 atoms): 279 to 476 s each on 4 vCPUs (AMD EPYC).", "a r²SCAN relaxation in VASP, 2 runs (119 atoms): 895 to 1,904 s each on 32 vCPUs (AMD EPYC, Intel Xeon).", "a search for the guest's forms at a vacancy with the learned potential PET-MAD-S 1.6, which only proposes structures, 4 runs (120 atoms): 185 to 583 s each on 8 vCPUs (AMD EPYC, Intel Xeon).", "a search for the guest's forms at a vacancy with the learned potential PET-OMat-S 1.0, which only proposes structures, 2 runs (120 atoms): 163 to 170 s each on 8 vCPUs (AMD EPYC)."]}